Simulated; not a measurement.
{"subject": "Diffusion of N as an interstitial along the Σ3 (111)[1-10] symmetric tilt boundary of NiAl (CsCl type)", "series": ["Interstitials diffusing along the Σ3 (111)[1-10] symmetric tilt boundary of NiAl (CsCl type), in which the moving element changes", "Diffusion of N as an interstitial along grain boundaries of NiAl (CsCl type), in which the boundary changes"], "method": "Plane-wave PAW r²SCAN, at a cutoff of 510 eV, with no spin–orbit coupling, zero-point energy, tunnelling or entropy. The periodic cell has 128 sites and one defect, 8.1 Å from its images. Its size is fixed, as are the atoms at its second boundary, 13.6 Å away. The perfect crystal's cell has 128 sites, and meshes that are about as dense. A learned potential proposed the defect's forms and the hops between them, some of several atoms at once, within about 4.5 Å of the boundary. An optimiser of ours then relaxed on r²SCAN's forces the forms that might be lowest, and the forms and saddles of the lowest routes, aiming at 0.03 eV/Å, on 6 k-points and with a Gaussian smearing of 0.25 eV. Those runs had no spin. Hops in which atoms pass from site to site in a ring round the cell, or that take an antisite about half its width from the rest of the defect, were left out. Each relaxed hop was traced from end to end, in steps that move no atom by more than about 1 Å, so a short one may have no points but its ends and its top. No frequencies were calculated. Each energy is a single point on 35 k-points, with a search for lower electronic states, extrapolated from a smearing of 0.15 eV. There the program solves a few k-points and interpolates to the rest, and the search's trials take a coarser mesh. The other methods are such single points on r²SCAN's deciding structures, on 35 k-points, scaled to their own volume of NiAl: PBEsol (480 eV, lengths × 0.9993) and RPBE (480 eV, lengths × 1.0186). Lengths, charges and moments are r²SCAN's. A route is a chain of hops that carries N on without end, at least partly along the named direction, and its migration barrier is its highest point over that defect's lowest form. Each migration barrier counts from the lowest state in its own cell, so where the boundary binds the mover it can have a higher one than the crystal and still carry more.", "known_errors": "In random cases without a gap, a second search, twice as hard and on another potential, changed the easiest direction's value by 0.03 eV on average (2% of the mean value), and by over 0.1 eV in 4 of 32, and the other direction's by 0.02 eV on average (1% of the mean value), and by over 0.1 eV in 3 of 32. In tests, mostly of metals' grain boundaries, a new search in a cell of about twice the area changed the easiest direction's value by 0.15 eV on average (8% of the mean value), and by over 0.1 eV in 7 of 12, and the other direction's by 0.13 eV on average (6% of the mean value), and by over 0.1 eV in 3 of 11. One ordered boundary or interface at 0 K isn't a real one, which is more disordered and has many routes.", "lab_check": "Too few measurements could be compared to pass or fail our migration barriers in conducting compounds. The mean error of r²SCAN was 1.56 eV for 3 loosely measured activation energies of guests in films of TiN (205% of their size, with all of ours too high). Such measurements disagree widely, and a film may have open gaps between its grains.", "clean_boundary": {"method": "r²SCAN", "crystal": "CsCl type", "sigma": 3, "disorientation_deg": 60.0, "energy_J_m2": 0.834, "excess_volume_A": 0.34, "roomiest_hole_radius_A": 1.94, "roomiest_hole_radius_in_the_bulk_A": 1.6, "repeat_in_coincidence_cells": 1, "found_by": "A search of 665 trials on interatomic potentials, ranked by the learned PET-MAD, varied the grains' slide, the boundary's number of atoms and its repeat, at the crystal's composition. r²SCAN relaxed the lowest candidates, and this is the lowest of those that ended soundly, or the simplest that ties with it."}, "in_the_perfect_crystal": [{"defect": "N as an interstitial", "searched": {"PET-MAD": {"starts": 23, "forms": 2, "paths": 15}, "r²SCAN": {"forms": 2, "paths": 1}}, "forms": [{"form": "A", "N": {"neighbours_A": {"Ni": [1.85, 1.85], "Al": [1.98, 1.98, 1.98, 1.98]}, "next_atom_beyond_those_A": 3.24, "Voronoi_volume_A3": 7.3, "Bader_charge_e": -2.29}, "over_the_lowest_form_eV": {"r²SCAN": 0.0}}, {"form": "B", "N": {"neighbours_A": {"Al": [1.79, 1.79], "Ni": [2.0, 2.0, 2.0, 2.01]}, "next_atom_beyond_those_A": 3.24, "Voronoi_volume_A3": 7.2}, "over_the_lowest_form_eV": {"r²SCAN": 0.16}}], "main_hops": [{"hop": 1, "between_forms": ["A", "B"], "atoms_that_move_A": [["N", 1.43]], "N_at_the_top": {"neighbours_A": {"Al": [1.81, 1.81], "Ni": [1.88, 1.88]}, "next_atom_beyond_those_A": 2.57, "Voronoi_volume_A3": 8.0, "Bader_charge_e": -1.93}, "top_over_its_two_ends_eV": {"r²SCAN": [0.54, 0.38]}, "top_over_the_lowest_form_eV": {"r²SCAN": 0.54}}], "lowest_route_in_any_direction": {"hops_in_a_repeat": 2, "repeat_A": 2.86, "highest_hop": 1, "migration_barrier_eV": {"r²SCAN": 0.54, "PBEsol": 0.51, "RPBE": 0.41}}}], "at_the_boundary": [{"defect": "N as an interstitial", "searched": {"PET-MAD": {"starts": 47, "forms": 6, "paths": 36}, "r²SCAN": {"forms": 3, "paths": 2, "further_tops_looked_at": 2}}, "forms": [{"form": "A", "N": {"height_A": 0.0, "neighbours_A": {"Ni": [1.9, 1.9], "Al": [1.99, 1.99, 2.07, 2.07]}, "next_atom_beyond_those_A": 3.26, "Voronoi_volume_A3": 8.2, "Bader_charge_e": -2.2}, "over_the_lowest_form_eV": {"r²SCAN": 0.0}}, {"form": "B", "N": {"height_A": 0.99, "neighbours_A": {"Al": [1.8, 1.8], "Ni": [1.95, 1.98, 1.99]}, "next_atom_beyond_those_A": 3.02, "Voronoi_volume_A3": 8.7, "Bader_charge_e": -1.87}, "over_the_lowest_form_eV": {"r²SCAN": 0.76}}, {"form": "C", "N": {"height_A": 1.21, "neighbours_A": {"Al": [1.84, 2.0, 2.0], "Ni": [1.87, 1.92]}, "next_atom_beyond_those_A": 2.77, "Voronoi_volume_A3": 8.6, "Bader_charge_e": -2.05}, "over_the_lowest_form_eV": {"r²SCAN": 0.99}}], "main_hops": [{"hop": 1, "between_forms": ["B", "A"], "atoms_that_move_A": [["N", 1.54]], "N_at_the_top": {"height_A": 0.75, "neighbours_A": {"Al": [1.81, 1.83], "Ni": [1.89]}, "next_atom_beyond_those_A": 2.1, "Voronoi_volume_A3": 9.0, "Bader_charge_e": -1.85}, "top_over_its_two_ends_eV": {"r²SCAN": [0.1, 0.86]}, "top_over_the_lowest_form_eV": {"r²SCAN": 0.86}}, {"hop": 2, "between_forms": ["B", "C"], "atoms_that_move_A": [["N", 1.03]], "N_at_the_top": {"height_A": 1.15, "neighbours_A": {"Al": [1.82, 1.89], "Ni": [1.89, 1.91]}, "next_atom_beyond_those_A": 2.36, "Voronoi_volume_A3": 8.9, "Bader_charge_e": -1.92}, "top_over_its_two_ends_eV": {"r²SCAN": [0.31, 0.08]}, "top_over_the_lowest_form_eV": {"r²SCAN": 1.07}}], "lowest_route_along_[1-10]": {"hops_in_a_repeat": 4, "repeat_A": {"[1-10]": 2.03, "[11-2]": 3.51}, "highest_hop": 2, "migration_barrier_eV": {"r²SCAN": 1.07, "PBEsol": 1.04, "RPBE": 0.9}}, "lowest_route_along_[11-2]": {"hops_in_a_repeat": 4, "repeat_A": {"[1-10]": 2.03, "[11-2]": 3.51}, "highest_hop": 2, "migration_barrier_eV": {"r²SCAN": 1.07, "PBEsol": 1.04, "RPBE": 0.9}}}], "result": {"in the perfect crystal": {"migration_barrier_eV": {"r²SCAN": 0.54, "PBEsol": 0.51, "RPBE": 0.41}}, "along [1-10]": {"migration_barrier_eV": {"r²SCAN": 1.07, "PBEsol": 1.04, "RPBE": 0.9}}, "along [11-2]": {"migration_barrier_eV": {"r²SCAN": 1.07, "PBEsol": 1.04, "RPBE": 0.9}}, "segregation_energy_eV_negative_if_bound": {"r²SCAN": -1.22, "PBEsol": -1.15, "RPBE": -1.08}, "easiest_top_over_the_lowest_state_in_the_perfect_crystal_eV": {"r²SCAN": -0.15, "PBEsol": -0.12, "RPBE": -0.17}, "easiest_direction_less_the_perfect_crystal_eV": {"r²SCAN": 0.53, "PBEsol": 0.53, "RPBE": 0.5}, "agreement": "The methods agree on the sign. In r²SCAN, PBEsol and RPBE the migration barrier is higher along the boundary. They span 0.03 eV, or 6% of the largest.", "with_the_segregation_energy_counted": {"about": "That difference plus the segregation energy is the change in the activation energy of the flux that this defect carries, while it's dilute and in equilibrium with the perfect crystal. A strongly bound one soon fills its sites, and then gains less. Another defect may carry more.", "easiest_direction_less_the_perfect_crystal_eV": {"r²SCAN": -0.69, "PBEsol": -0.63, "RPBE": -0.58}, "agreement": "The methods agree on the sign. In r²SCAN, PBEsol and RPBE that flux has a lower activation energy along the boundary. They span 0.11 eV, or 16% of the largest."}, "log10_rates": {"about": "The common logarithm of (kT/h) exp(−E/kT), per second, with that migration barrier as E. The prefactor is assumed, and entropies and correlation are left out, so it may be off by a few powers of ten. It's for a defect that is already there.", "at_100_C": {"easiest direction": {"r²SCAN": -1.6, "PBEsol": -1.2, "RPBE": 0.7, "spread": 2.3}, "perfect crystal": {"r²SCAN": 5.6, "PBEsol": 6.0, "RPBE": 7.4, "spread": 1.8}}, "at_400_C": {"easiest direction": {"r²SCAN": 5.1, "PBEsol": 5.4, "RPBE": 6.4, "spread": 1.3}, "perfect crystal": {"r²SCAN": 9.1, "PBEsol": 9.3, "RPBE": 10.1, "spread": 1.0}}}}, "structures": {"of": "N as an interstitial, at the boundary, relaxed in r²SCAN", "cell_A": [[8.0999, 0.0, 0.0], [4.05, 7.0148, 0.0], [0.0, 0.0, 27.1272]], "boundary_at_z_A": 13.56, "symbols": "Al Ni Al Al Ni Al Ni Al Al Ni Al Ni Al Al Ni Al Ni Al Al Ni Ni Al Ni Al Ni Al Ni Al Ni Al Ni Al Ni Al Ni Al Ni Al Ni Al Ni Al Ni Al Ni Al Ni Ni Al Ni Al Ni Al Ni Al Ni Al Ni Al Ni Al Ni Al Ni Al Ni Al Ni Al Ni Al Ni Al Ni Ni Al Ni Al Ni Al Ni Al Ni Al Ni Al Ni Al Ni Al Ni Al Ni Al Ni Al Ni Al Ni Al Ni Ni Al Ni Al Ni Al Ni Al Ni Al Ni Al Ni Al Ni Al Ni Al Ni Al Ni Al Ni Al Ni Al Ni N", "lowest_form_A": [[1.01, 0.58, 0.0], [5.06, 2.92, 1.18], [3.04, 1.75, 1.76], [3.04, 1.75, 25.37], [5.06, 2.92, 25.95], [3.04, 4.09, 0.0], [7.09, 6.43, 1.18], [5.06, 5.26, 1.76], [5.06, 5.26, 25.37], [7.09, 6.43, 25.95], [5.06, 0.58, 0.0], [9.11, 2.92, 1.18], [7.09, 1.75, 1.76], [7.09, 1.75, 25.37], [9.11, 2.92, 25.95], [7.09, 4.09, 0.0], [11.14, 6.43, 1.18], [9.11, 5.26, 1.76], [9.11, 5.26, 25.37], [11.14, 6.43, 25.95], [1.01, 0.58, 2.58], [5.06, 2.92, 3.52], [3.04, 1.75, 4.29], [1.01, 0.58, 5.11], [5.06, 2.92, 5.97], [3.04, 1.75, 6.79], [1.01, 0.58, 7.58], [5.06, 2.92, 8.44], [3.04, 1.76, 9.32], [1.01, 0.59, 10.03], [5.08, 2.92, 10.96], [3.04, 1.76, 11.86], [0.99, 0.56, 12.37], [5.11, 2.83, 13.56], [0.99, 0.56, 14.76], [3.04, 1.76, 15.26], [5.08, 2.92, 16.17], [1.01, 0.59, 17.1], [3.04, 1.76, 17.81], [5.06, 2.92, 18.69], [1.01, 0.58, 19.55], [3.04, 1.75, 20.34], [5.06, 2.92, 21.16], [1.01, 0.59, 22.02], [3.04, 1.75, 22.84], [5.06, 2.92, 23.61], [1.01, 0.58, 24.55], [3.04, 4.09, 2.58], [7.09, 6.43, 3.52], [5.06, 5.26, 4.28], [3.04, 4.09, 5.1], [7.09, 6.44, 5.97], [5.07, 5.26, 6.76], [3.04, 4.09, 7.57], [7.09, 6.44, 8.45], [5.07, 5.26, 9.24], [3.04, 4.09, 10.02], [7.09, 6.46, 10.99], [5.11, 5.26, 11.75], [3.04, 4.26, 12.35], [7.09, 6.38, 13.56], [3.05, 4.26, 14.78], [5.11, 5.27, 15.38], [7.1, 6.46, 16.14], [3.04, 4.09, 17.11], [5.07, 5.26, 17.89], [7.09, 6.44, 18.68], [3.04, 4.09, 19.56], [5.07, 5.26, 20.36], [7.09, 6.44, 21.15], [3.04, 4.09, 22.02], [5.06, 5.26, 22.85], [7.09, 6.43, 23.61], [3.04, 4.09, 24.55], [5.06, 0.58, 2.58], [9.11, 2.92, 3.52], [7.09, 1.75, 4.28], [5.06, 0.59, 5.11], [9.12, 2.92, 5.97], [7.09, 1.76, 6.76], [5.07, 0.58, 7.58], [9.12, 2.92, 8.44], [7.09, 1.74, 9.22], [5.07, 0.59, 10.03], [9.1, 2.92, 10.96], [7.09, 1.73, 11.73], [5.1, 0.56, 12.37], [9.07, 2.83, 13.56], [5.1, 0.56, 14.76], [7.09, 1.73, 15.4], [9.1, 2.92, 16.17], [5.07, 0.59, 17.1], [7.09, 1.74, 17.9], [9.12, 2.92, 18.69], [5.07, 0.58, 19.55], [7.09, 1.76, 20.37], [9.12, 2.92, 21.16], [5.06, 0.59, 22.02], [7.09, 1.75, 22.84], [9.11, 2.92, 23.61], [5.06, 0.58, 24.55], [7.09, 4.09, 2.58], [11.14, 6.43, 3.52], [9.12, 5.26, 4.28], [7.09, 4.09, 5.11], [11.14, 6.43, 5.96], [9.11, 5.26, 6.76], [7.09, 4.1, 7.58], [11.14, 6.42, 8.43], [9.11, 5.26, 9.24], [7.09, 4.1, 10.02], [11.14, 6.4, 10.95], [9.08, 5.27, 11.75], [7.09, 4.06, 12.37], [11.14, 6.5, 13.56], [7.1, 4.06, 14.75], [9.08, 5.27, 15.37], [11.14, 6.4, 16.18], [7.09, 4.1, 17.11], [9.12, 5.26, 17.89], [11.14, 6.42, 18.7], [7.09, 4.1, 19.55], [9.11, 5.26, 20.36], [11.14, 6.43, 21.17], [7.09, 4.1, 22.02], [9.12, 5.26, 22.84], [11.14, 6.43, 23.61], [7.09, 4.09, 24.55], [3.04, 2.8, 13.56]], "top_of_the_easiest_route_A": [[1.01, 0.58, 0.0], [5.06, 2.92, 1.18], [3.04, 1.75, 1.76], [3.04, 1.75, 25.37], [5.06, 2.92, 25.95], [3.04, 4.09, 0.0], [7.09, 6.43, 1.18], [5.06, 5.26, 1.76], [5.06, 5.26, 25.37], [7.09, 6.43, 25.95], [5.06, 0.58, 0.0], [9.11, 2.92, 1.18], [7.09, 1.75, 1.76], [7.09, 1.75, 25.37], [9.11, 2.92, 25.95], [7.09, 4.09, 0.0], [11.14, 6.43, 1.18], [9.11, 5.26, 1.76], [9.11, 5.26, 25.37], [11.14, 6.43, 25.95], [1.01, 0.59, 2.58], [5.06, 2.93, 3.51], [3.03, 1.77, 4.28], [1.0, 0.6, 5.1], [5.05, 2.94, 5.95], [3.03, 1.77, 6.76], [1.0, 0.6, 7.56], [5.04, 2.95, 8.43], [3.01, 1.78, 9.24], [0.99, 0.62, 10.01], [5.02, 2.98, 10.99], [2.99, 1.82, 11.73], [0.73, 0.73, 12.44], [5.08, 2.92, 13.57], [1.06, 0.56, 14.79], [3.08, 1.74, 15.39], [5.11, 2.9, 16.16], [1.04, 0.57, 17.12], [3.07, 1.74, 17.9], [5.09, 2.91, 18.7], [1.03, 0.57, 19.57], [3.06, 1.74, 20.37], [5.08, 2.91, 21.16], [1.03, 0.58, 22.03], [3.05, 1.75, 22.85], [5.07, 2.92, 23.61], [1.01, 0.58, 24.55], [3.04, 4.09, 2.58], [7.08, 6.44, 3.52], [5.06, 5.27, 4.28], [3.03, 4.11, 5.11], [7.08, 6.45, 5.96], [5.05, 5.27, 6.77], [3.01, 4.12, 7.59], [7.07, 6.45, 8.41], [5.04, 5.28, 9.27], [3.02, 4.12, 10.03], [7.26, 6.34, 10.83], [5.13, 5.37, 11.81], [3.1, 4.12, 12.39], [7.34, 6.24, 13.79], [3.06, 4.05, 14.76], [5.08, 5.23, 15.36], [7.11, 6.42, 16.21], [3.07, 4.07, 17.11], [5.09, 5.25, 17.88], [7.11, 6.42, 18.72], [3.06, 4.08, 19.56], [5.08, 5.25, 20.36], [7.1, 6.42, 21.18], [3.05, 4.08, 22.03], [5.08, 5.26, 22.85], [7.1, 6.42, 23.61], [3.04, 4.09, 24.55], [5.06, 0.59, 2.58], [9.11, 2.93, 3.52], [7.08, 1.76, 4.26], [5.06, 0.6, 5.1], [9.1, 2.94, 5.96], [7.08, 1.77, 6.74], [5.06, 0.61, 7.56], [9.1, 2.94, 8.42], [7.07, 1.77, 9.2], [5.08, 0.63, 9.99], [9.09, 2.93, 10.94], [6.97, 1.81, 11.72], [5.05, 0.58, 12.37], [9.1, 2.99, 13.59], [5.11, 0.56, 14.78], [7.14, 1.72, 15.32], [9.14, 2.89, 16.17], [5.1, 0.57, 17.12], [7.12, 1.74, 17.86], [9.14, 2.91, 18.7], [5.09, 0.57, 19.57], [7.11, 1.74, 20.36], [9.13, 2.91, 21.17], [5.08, 0.58, 22.03], [7.1, 1.75, 22.85], [9.12, 2.92, 23.61], [5.07, 0.58, 24.55], [7.08, 4.09, 2.57], [11.13, 6.43, 3.52], [9.11, 5.27, 4.28], [7.08, 4.1, 5.09], [11.13, 6.44, 5.96], [9.1, 5.28, 6.76], [7.07, 4.1, 7.55], [11.13, 6.45, 8.43], [9.1, 5.28, 9.25], [7.07, 4.08, 10.0], [11.16, 6.45, 10.95], [9.19, 5.23, 11.78], [7.12, 4.09, 12.37], [11.1, 6.43, 13.58], [7.11, 4.07, 14.77], [9.18, 5.22, 15.45], [11.18, 6.42, 16.18], [7.12, 4.08, 17.12], [9.14, 5.25, 17.93], [11.17, 6.42, 18.7], [7.11, 4.08, 19.56], [9.13, 5.25, 20.38], [11.16, 6.42, 21.17], [7.1, 4.08, 22.03], [9.13, 5.25, 22.85], [11.15, 6.43, 23.61], [7.09, 4.09, 24.55], [2.52, 0.13, 12.42]]}, "run_times": ["search for forms and paths on the learned potential PET-MAD (129 atoms): 446 s on 16 vCPUs (AMD EPYC).", "r²SCAN relaxations of forms, paths and saddles in the DFT code, 8 runs (129 atoms): 172 to 1,430 s each on 8 vCPUs (AMD EPYC, Intel Xeon).", "search for forms and paths on the learned potential PET-MAD, 7 runs (129 atoms): 2 to 545 s each on 8 vCPUs (AMD EPYC, Intel Xeon).", "r²SCAN single point, with a search for lower electronic states, in the DFT code, 5 runs (129 atoms): 38 to 54 s each on one H100.", "PBEsol stresses of the perfect crystal, for its lattice, in the DFT code (2 atoms): 5 s on 16 vCPUs (AMD EPYC).", "PBEsol single point, with a search for lower electronic states, in the DFT code, 2 runs (129 atoms): 22 to 26 s each on one H100.", "RPBE stresses of the perfect crystal, for its lattice, in the DFT code (2 atoms): 7 s on 16 vCPUs (AMD EPYC).", "RPBE single point, with a search for lower electronic states, in the DFT code, 3 runs (129 atoms): 23 to 33 s each on one H100.", "r²SCAN single point, with a search for lower electronic states, in the DFT code, 4 runs (128 to 129 atoms): 257 to 1,462 s each on 16 vCPUs (AMD EPYC, Intel Xeon).", "PBEsol single point, with a search for lower electronic states, in the DFT code, 3 runs (128 to 129 atoms): 129 to 307 s each on 16 vCPUs (Intel Xeon).", "RPBE single point, with a search for lower electronic states, in the DFT code, 2 runs (128 to 129 atoms): 179 to 675 s each on 16 vCPUs (Intel Xeon).", "r²SCAN single point, with a search for lower electronic states, in the DFT code (128 atoms): 31 s on one H200.", "PBEsol single point, with a search for lower electronic states, in the DFT code (128 atoms): 17 s on one H200.", "RPBE single point, with a search for lower electronic states, in the DFT code (128 atoms): 22 s on one H200."]}